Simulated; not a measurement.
{"material": "I4₁/a CaZnF₄(001) on Cmcm Ta₃N₅(110)", "family": "junctions of semiconductors and insulators", "design": {"substrate": "Ta3N5", "film": "CaZnF4", "fit": 1}, "method": "One abrupt interface between two stoichiometric slabs in vacuum, at 0 K, with the film strained to the substrate. Indices are on the axes of each space group's standard setting. Each crystal was relaxed beforehand in r²SCAN+rVV10 in VASP. The learned potential PET-MAD ranked its faces and endings, and with D3 chose the arrangement, and but for magnetic metals and some other magnets set the film's thinning and inner displacements and each slab's far face, which DFT holds as they are. r²SCAN+rVV10 in our DFT code (PAW, 480 eV, dipole correction) relaxed up to 6 Å on each side of the interface, and the same atoms of each slab alone, for up to three pairs of endings. The values are those of the pair with the highest work of separation less the cost of its two cuts, which is the potential's less what the bare slabs gain in DFT. Band edges are those of the unstrained bulk crystals in HSE06, plus any spin–orbit shift from r²SCAN in VASP, lined up by the atoms' potentials in each slab's middle, and followed to the interface along any field there.", "check_against_measurements": {"summary": "The valence offsets were compared with published measurements on 103 pairs, whatever face was measured, and the conduction offsets on 40, many of them derived from measured gaps. They were 0.91 and 0.93 eV off (root mean square). Half of the valence offsets were within 0.38 eV, but 19 missed by over 1 eV, and the worst by 3.9 eV. Sorted afterwards, those with a face that is said to be made neutral by a partly filled plane, or with a warning of a field, did no better than predicting no change, and those with a gap of over 6 eV were about 1.2 eV off. The work and the dipole are unchecked. About a fifth of the library was added after this comparison: most of its magnets, ordered alloys and semimetals, every crystal of over 24 atoms, and those with Pr, Nd or a noble gas.", "properties": {"valence offset": {"bar": "missed, with a mean error in a change of 0.92 eV, against a bar of 0.35 and 1.76 for predicting no change", "least_change_taken_as_resolved": "0.95 eV"}, "conduction offset": {"bar": "missed, with a mean error in a change of 0.70 eV, against a bar of 0.35 and 1.42 for predicting no change", "least_change_taken_as_resolved": "0.95 eV"}}}, "known_limit": "Our DFT code often warns that a k-mesh, which is shifted off Γ, lacks the crystal's symmetry. For 107 bulk crystals with that warning, the HSE06 gaps were within 0.1 eV of VASP's. Its effect on the slabs is untested.", "warnings": ["Nothing tests how far the two crystals would react in time, or whether this interface could be grown. Other faces, endings or oxygen contents can give very different values."], "caution": "Some of these results are doubtful; see the notes after them.", "substrate": {"formula": "Ta3N5", "space_group": "Cmcm", "lattice_lengths_A": [3.874, 10.24, 10.272], "face": "(110)", "cells_in_the_ending": 1, "outer_planes_before_relaxing": "N₃, Ta₃ at 0.6 Å, N₂ at 0.9 Å, N₂ at 1.3 Å", "on_the_relaxed_bare_face": "each element's outermost atom lies at a depth of 0.0 Å for N and 0.5 Å for Ta", "hse06_gap_eV": 2.24, "r2scan_rvv10_gap_without_spin_orbit_coupling_eV": 1.58, "spin_orbit_coupling_included": true, "bare_ionisation_energy_eV": 6.24, "bare_electron_affinity_eV": 4.01}, "film": {"formula": "CaZnF4", "space_group": "I4_1/a", "lattice_lengths_A": [5.239, 5.239, 10.921], "face": "(001)", "cells_in_the_ending": 1, "outer_planes_before_relaxing": "F₂, CaZn at 1.0 Å, F₂ at 2.0 Å, F₂ at 2.7 Å", "on_the_relaxed_bare_face": "each element's outermost atom lies at a depth of 0.0 Å for F, 0.8 Å for Zn and 1.0 Å for Ca", "note": "The lattice lengths are the unstrained crystal's, and the bare levels the strained film's.", "hse06_gap_eV": 7.82, "r2scan_rvv10_gap_without_spin_orbit_coupling_eV": 6.02, "spin_orbit_coupling_included": true, "bare_ionisation_energy_eV": 10.3, "bare_electron_affinity_eV": 2.48}, "fit": "2 cells of CaZnF₄(001) on 1 of Ta₃N₅(110), with [100] along [1-10], in 56.2 Å² and 196 atoms; the film is strained by +4.5% and −2.0% in the plane and −0.7% along its normal", "values": {"valence_offset_eV": -4.58, "conduction_offset_eV": 1.01, "work_of_separation_J_per_m2": 1.12, "shortest_distance_across_A": 1.91, "interface_dipole_eV": -0.52, "alignment": "straddling (type I), with the lower conduction edge in Ta₃N₅ and the higher valence edge in Ta₃N₅"}, "standard_errors": {}, "definitions": {"valence_offset_eV": "The film's valence edge less the substrate's.", "conduction_offset_eV": "The film's conduction edge less the substrate's.", "work_of_separation_J_per_m2": "The energy to part the interface into two relaxed slabs, with the film still strained.", "shortest_distance_across_A": "The shortest distance between an atom of the substrate and one of the film.", "interface_dipole_eV": "How far joining raises the film's levels against the substrate's, from where a common vacuum level puts them."}, "search": ["the learned potential PET-MAD, with D3's dispersion, relaxed 32 placings, and has a work of separation of 1.21 J/m² for this one", "Ta₃N₅ ends, before relaxing and in one cell of its face, in N₃, Ta₃ at 0.6 Å, N₂ at 0.9 Å, N₂ at 1.3 Å", "CaZnF₄ ends, before relaxing and in one cell of its face, in F₂, CaZn at 1.0 Å, F₂ at 2.0 Å, F₂ at 2.7 Å"], "other_endings": [], "bonding": "shortest distance across 1.91 Å (Zn–N, the film's atom first); contacts within 1.17 times their covalent radii and 0.7 Å of both atoms' shortest: Zn–N 3.6 per nm² at 1.91–2.03 Å, F–Ta 5.3 per nm² at 2.04–2.14 Å", "structure": {"cell_A": [[5.474, 0.0, 0.0], [0.0, 10.272, 0.0], [0.0, 0.0, 57.6]], "symbols": "N N N Ta Ta Ta N N N N Ta Ta Ta N N N N N N Ta Ta Ta N N N N Ta Ta Ta N N N N N N Ta Ta Ta N N N N Ta Ta Ta N N N N N N Ta Ta Ta N N N N Ta Ta Ta N N N N N N Ta Ta Ta N N N N Ta Ta Ta N N N N N N Ta Ta Ta N N N N Ta Ta Ta N N N N N N Ta Ta Ta N N N N Ta Ta Ta N N N F F Ca Zn F F F F Ca Zn F F F F Ca Zn F F F F Ca Zn F F F F Ca Zn F F F F Ca Zn F F F F Ca Zn F F F F Ca Zn F F F F Ca Zn F F F F Ca Zn F F F F Ca Zn F F F F Ca Zn F F F F Ca Zn F F F F Ca Zn F F", "substrate_atoms": 112, "positions_from_the_learned_potential_A": [[0.02, 9.51, 7.0], [0.02, 5.9, 7.0], [0.72, 2.57, 7.3], [0.86, 7.7, 7.54], [1.36, 4.5, 7.72], [1.37, 0.64, 7.72], [2.43, 9.01, 7.84], [2.42, 6.4, 7.84], [3.3, 1.21, 8.2], [3.3, 3.93, 8.2], [4.07, 5.76, 8.48], [4.07, 9.65, 8.48], [4.64, 2.57, 8.76], [5.16, 7.7, 9.03], [0.37, 0.75, 9.29], [0.37, 4.38, 9.29], [3.91, 9.51, 10.59], [3.91, 5.9, 10.59], [4.57, 2.57, 10.85], [4.96, 7.7, 11.05], [0.09, 4.53, 11.28], [0.09, 0.61, 11.28], [0.92, 9.05, 11.64], [0.92, 6.36, 11.64], [1.83, 1.22, 11.9], [1.83, 3.91, 11.9], [2.66, 5.75, 12.22], [2.66, 9.66, 12.22], [3.27, 2.57, 12.45], [3.65, 7.7, 12.59], [4.33, 0.76, 12.85], [4.33, 4.38, 12.85], [2.53, 9.52, 14.24], [2.53, 5.89, 14.24], [3.21, 2.57, 14.5], [3.6, 7.7, 14.64], [4.2, 4.52, 14.87], [4.2, 0.62, 14.87], [5.03, 9.05, 15.18], [5.03, 6.36, 15.18], [0.46, 1.22, 15.53], [0.46, 3.91, 15.53], [1.29, 5.75, 15.84], [1.29, 9.66, 15.84], [1.89, 2.57, 16.07], [2.28, 7.7, 16.21], [2.96, 0.76, 16.47], [2.96, 4.38, 16.47], [1.16, 9.52, 17.86], [1.16, 5.89, 17.86], [1.84, 2.57, 18.12], [2.23, 7.7, 18.27], [2.83, 4.52, 18.49], [2.83, 0.62, 18.49], [3.66, 9.05, 18.81], [3.66, 6.36, 18.81], [4.56, 1.22, 19.15], [4.56, 3.91, 19.15], [5.39, 5.75, 19.46], [5.39, 9.66, 19.46], [0.52, 2.57, 19.69], [0.91, 7.7, 19.84], [1.59, 0.76, 20.1], [1.59, 4.38, 20.1], [5.26, 9.52, 21.48], [5.26, 5.89, 21.48], [0.47, 2.57, 21.74], [0.86, 7.7, 21.89], [1.46, 4.52, 22.12], [1.46, 0.62, 22.12], [2.29, 9.05, 22.43], [2.29, 6.36, 22.43], [3.19, 1.22, 22.77], [3.19, 3.91, 22.77], [4.02, 5.75, 23.09], [4.02, 9.66, 23.09], [4.63, 2.57, 23.32], [5.01, 7.7, 23.46], [0.22, 0.76, 23.72], [0.22, 4.38, 23.72], [3.89, 9.52, 25.11], [3.89, 5.89, 25.11], [4.58, 2.57, 25.37], [4.96, 7.7, 25.51], [0.09, 4.52, 25.74], [0.09, 0.62, 25.74], [0.92, 9.05, 26.04], [0.92, 6.36, 26.02], [1.81, 1.23, 26.36], [1.81, 3.91, 26.37], [2.65, 5.75, 26.68], [2.65, 9.66, 26.7], [3.27, 2.57, 26.93], [3.64, 7.72, 27.08], [4.3, 0.75, 27.35], [4.31, 4.37, 27.33], [2.45, 9.52, 28.7], [2.46, 5.89, 28.66], [3.15, 2.59, 28.97], [3.53, 7.71, 29.16], [4.21, 4.55, 29.41], [4.18, 0.61, 29.42], [4.91, 9.07, 29.87], [5.0, 6.38, 29.58], [0.46, 1.25, 29.85], [0.41, 3.9, 30.03], [1.34, 5.83, 30.26], [1.33, 9.65, 30.3], [1.87, 2.56, 30.44], [2.08, 7.69, 30.6], [2.79, 0.73, 30.96], [2.89, 4.53, 30.96], [4.79, 3.74, 50.6], [1.63, 6.33, 50.6], [3.21, 5.03, 49.63], [0.47, 7.6, 49.8], [4.54, 6.67, 48.8], [1.88, 3.39, 48.8], [1.94, 5.92, 47.87], [4.48, 4.13, 47.88], [3.21, 7.6, 46.96], [0.47, 5.03, 47.0], [1.43, 3.67, 46.02], [4.98, 6.39, 46.02], [2.23, 6.36, 45.21], [4.18, 3.71, 45.21], [0.47, 7.6, 44.25], [3.21, 5.03, 44.19], [1.8, 4.1, 43.25], [4.62, 5.96, 43.25], [4.62, 3.39, 42.51], [1.8, 6.67, 42.51], [0.47, 5.03, 41.51], [3.2, 7.6, 41.57], [4.18, 6.27, 40.55], [2.23, 3.79, 40.55], [4.97, 3.79, 39.79], [1.45, 6.27, 39.79], [3.21, 5.03, 38.83], [0.47, 7.6, 38.77], [4.53, 6.67, 37.82], [1.89, 3.39, 37.83], [1.98, 6.01, 37.0], [4.5, 4.09, 37.0], [3.25, 7.58, 35.9], [0.45, 5.13, 36.29], [1.44, 3.81, 35.22], [5.11, 6.45, 35.11], [2.51, 6.29, 33.95], [4.03, 3.72, 34.16], [0.55, 7.62, 33.4], [3.06, 4.78, 32.86], [1.84, 2.84, 32.44], [0.54, 5.76, 32.19], [4.79, 8.88, 50.6], [1.63, 1.19, 50.6], [3.21, 10.17, 49.63], [0.47, 2.46, 49.8], [4.54, 1.53, 48.8], [1.88, 8.53, 48.8], [1.94, 0.79, 47.87], [4.48, 9.27, 47.88], [3.21, 2.46, 46.96], [0.47, 10.17, 47.0], [1.43, 8.81, 46.02], [4.98, 1.25, 46.02], [2.23, 1.22, 45.21], [4.18, 8.84, 45.21], [0.47, 2.46, 44.25], [3.21, 10.17, 44.19], [1.8, 9.24, 43.25], [4.62, 0.82, 43.25], [4.62, 8.53, 42.51], [1.8, 1.53, 42.51], [0.47, 10.17, 41.51], [3.2, 2.46, 41.57], [4.18, 1.14, 40.55], [2.23, 8.92, 40.55], [4.97, 8.92, 39.79], [1.45, 1.14, 39.79], [3.21, 10.17, 38.83], [0.47, 2.46, 38.77], [4.53, 1.53, 37.82], [1.89, 8.53, 37.83], [1.89, 0.84, 37.1], [4.47, 9.15, 37.02], [3.17, 2.44, 36.1], [0.55, 10.03, 36.32], [1.38, 8.7, 35.17], [4.91, 1.06, 35.37], [2.28, 1.1, 34.37], [3.99, 8.82, 33.78], [0.37, 2.36, 33.92], [3.23, 0.17, 32.88], [1.16, 9.5, 32.37], [4.83, 1.17, 32.54]], "relaxed_positions_A": [[0.02, 9.51, 7.0], [0.02, 5.9, 7.0], [0.72, 2.57, 7.3], [0.86, 7.7, 7.54], [1.36, 4.5, 7.72], [1.37, 0.64, 7.72], [2.43, 9.01, 7.84], [2.42, 6.4, 7.84], [3.3, 1.21, 8.2], [3.3, 3.93, 8.2], [4.07, 5.76, 8.48], [4.07, 9.65, 8.48], [4.64, 2.57, 8.76], [5.16, 7.7, 9.03], [0.37, 0.75, 9.29], [0.37, 4.38, 9.29], [3.91, 9.51, 10.59], [3.91, 5.9, 10.59], [4.57, 2.57, 10.85], [4.96, 7.7, 11.05], [0.09, 4.53, 11.28], [0.09, 0.61, 11.28], [0.92, 9.05, 11.64], [0.92, 6.36, 11.64], [1.83, 1.22, 11.9], [1.83, 3.91, 11.9], [2.66, 5.75, 12.22], [2.66, 9.66, 12.22], [3.27, 2.57, 12.45], [3.65, 7.7, 12.59], [4.33, 0.76, 12.85], [4.33, 4.38, 12.85], [2.53, 9.52, 14.24], [2.53, 5.89, 14.24], [3.21, 2.57, 14.5], [3.6, 7.7, 14.64], [4.2, 4.52, 14.87], [4.2, 0.62, 14.87], [5.03, 9.05, 15.18], [5.03, 6.36, 15.18], [0.46, 1.22, 15.53], [0.46, 3.91, 15.53], [1.29, 5.75, 15.84], [1.29, 9.66, 15.84], [1.89, 2.57, 16.07], [2.28, 7.7, 16.21], [2.96, 0.76, 16.47], [2.96, 4.38, 16.47], [1.16, 9.52, 17.86], [1.16, 5.89, 17.86], [1.84, 2.57, 18.12], [2.23, 7.7, 18.27], [2.83, 4.52, 18.49], [2.83, 0.62, 18.49], [3.66, 9.05, 18.81], [3.66, 6.36, 18.81], [4.56, 1.22, 19.15], [4.56, 3.91, 19.15], [5.39, 5.75, 19.46], [5.39, 9.66, 19.46], [0.52, 2.57, 19.69], [0.91, 7.7, 19.84], [1.59, 0.76, 20.1], [1.59, 4.38, 20.1], [5.26, 9.52, 21.48], [5.26, 5.89, 21.48], [0.47, 2.57, 21.74], [0.86, 7.7, 21.89], [1.46, 4.52, 22.12], [1.46, 0.62, 22.12], [2.29, 9.05, 22.43], [2.29, 6.36, 22.43], [3.19, 1.22, 22.77], [3.19, 3.91, 22.77], [4.02, 5.75, 23.09], [4.02, 9.66, 23.09], [4.63, 2.57, 23.32], [5.01, 7.7, 23.46], [0.22, 0.76, 23.72], [0.22, 4.38, 23.72], [3.89, 9.52, 25.11], [3.89, 5.89, 25.11], [4.58, 2.57, 25.37], [4.96, 7.7, 25.51], [0.09, 4.52, 25.74], [0.09, 0.62, 25.74], [0.92, 9.05, 26.04], [0.92, 6.36, 26.03], [1.82, 1.23, 26.38], [1.82, 3.91, 26.37], [2.65, 5.74, 26.68], [2.65, 9.66, 26.69], [3.27, 2.57, 26.92], [3.64, 7.71, 27.09], [4.31, 0.75, 27.36], [4.32, 4.37, 27.34], [2.46, 9.52, 28.71], [2.47, 5.88, 28.67], [3.17, 2.59, 28.98], [3.56, 7.7, 29.15], [4.24, 4.55, 29.4], [4.21, 0.6, 29.42], [4.94, 9.06, 29.85], [5.01, 6.37, 29.64], [0.47, 1.24, 29.89], [0.45, 3.89, 30.02], [1.37, 5.82, 30.26], [1.36, 9.63, 30.3], [1.91, 2.55, 30.45], [2.12, 7.68, 30.62], [2.82, 0.73, 30.97], [2.93, 4.51, 30.97], [4.77, 3.77, 50.58], [1.61, 6.35, 50.58], [3.19, 5.06, 49.61], [0.45, 7.63, 49.79], [4.53, 6.69, 48.78], [1.86, 3.42, 48.78], [1.92, 5.95, 47.86], [4.47, 4.16, 47.86], [3.19, 7.63, 46.94], [0.45, 5.06, 46.98], [1.42, 3.7, 46.0], [4.97, 6.42, 46.0], [2.22, 6.38, 45.19], [4.17, 3.73, 45.19], [0.45, 7.63, 44.24], [3.19, 5.06, 44.18], [1.78, 4.13, 43.23], [4.61, 5.98, 43.24], [4.61, 3.42, 42.49], [1.78, 6.69, 42.5], [0.45, 5.06, 41.49], [3.19, 7.62, 41.55], [4.17, 6.3, 40.53], [2.22, 3.81, 40.53], [4.95, 3.82, 39.77], [1.43, 6.3, 39.77], [3.19, 5.06, 38.81], [0.45, 7.63, 38.75], [4.52, 6.69, 37.81], [1.87, 3.42, 37.81], [1.95, 6.03, 37.02], [4.48, 4.12, 37.03], [3.24, 7.61, 35.86], [0.43, 5.15, 36.25], [1.4, 3.81, 35.23], [5.08, 6.45, 35.1], [2.48, 6.3, 34.01], [3.98, 3.75, 34.19], [0.51, 7.61, 33.36], [3.01, 4.81, 32.85], [1.88, 2.81, 32.47], [0.59, 5.7, 32.25], [4.77, 8.91, 50.58], [1.61, 1.22, 50.58], [3.19, 10.19, 49.61], [0.45, 2.49, 49.79], [4.53, 1.56, 48.78], [1.86, 8.56, 48.78], [1.92, 0.81, 47.86], [4.47, 9.3, 47.86], [3.19, 2.49, 46.94], [0.45, 10.19, 46.98], [1.42, 8.84, 46.0], [4.97, 1.28, 46.0], [2.22, 1.25, 45.19], [4.17, 8.87, 45.19], [0.45, 2.49, 44.24], [3.19, 10.19, 44.18], [1.78, 9.26, 43.23], [4.61, 0.85, 43.24], [4.61, 8.55, 42.49], [1.78, 1.56, 42.5], [0.45, 10.19, 41.49], [3.19, 2.49, 41.55], [4.17, 1.17, 40.53], [2.22, 8.95, 40.53], [4.95, 8.95, 39.77], [1.43, 1.17, 39.77], [3.19, 10.19, 38.81], [0.45, 2.49, 38.75], [4.52, 1.56, 37.81], [1.87, 8.55, 37.81], [1.86, 0.86, 37.13], [4.48, 9.2, 37.0], [3.13, 2.47, 36.06], [0.54, 10.09, 36.22], [1.34, 8.69, 35.17], [4.91, 1.17, 35.39], [2.2, 1.08, 34.42], [3.96, 8.8, 33.84], [0.31, 2.43, 33.86], [3.15, 0.15, 32.88], [1.22, 9.47, 32.4], [4.84, 1.01, 32.67]], "largest_force_eV_per_A": 0.065}, "notes_on_the_results": {"warnings": ["The joined cell has rearranged, moving an atom of F in CaZnF₄ by 1.5 Å, and another search could end elsewhere.", "The crystals have begun to react or mix, and the values include that. These atoms have lost at least half of their shortest bonds to their own crystal, and are bonded to the other: 1 F of CaZnF₄ (from Zn to Ta)."]}, "run_times": ["structure search with the learned potential PET-MAD and D3 (196 atoms): 383 s on 16 vCPUs (Intel Xeon).", "r²SCAN+rVV10 potentials and edges of a bulk crystal in our DFT code, 2 runs (12 to 16 atoms): 6 to 9 s each on 16 vCPUs (AMD EPYC).", "HSE06 band edges of a bulk crystal in our DFT code, 2 runs (12 to 16 atoms): 11 to 13 s each on 16 vCPUs (AMD EPYC).", "r²SCAN+rVV10 relaxation of a slab in our DFT code, 3 runs (84 to 196 atoms): 66 to 724 s each on 16 vCPUs (AMD EPYC, Intel Xeon).", "r²SCAN+rVV10 single point of a slab in our DFT code, 3 runs (84 to 196 atoms): 27 to 147 s each on 16 vCPUs (AMD EPYC, Intel Xeon)."]}